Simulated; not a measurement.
{"formula": "Y4Ni2Ga5", "space_group": "P2/m", "property": "orbital make-up of the electronic states", "method": {"name": "r²SCAN, with Löwdin's projections of the states", "program": "our DFT code", "known_error": "In our tests on 61 crystals, our DFT code and VASP agreed within 0.05 eV on a centre and 1 point on a share nine times in ten, but another choice of orbitals often changes a share by 10 to 60% of itself, and typically moves a centre by 0.1 eV, or by 0.3 for an early metal's d and 0.7 for a metal's p."}, "notes": ["Our DFT code projects the states on free atoms' orbitals, made orthogonal by Löwdin's method, and our own script averages over energy, so counts and shares are approximate.", "A shell's centre is the mean energy of the middle 80% of its filled states, over all its element's atoms, and its marks are the means around their 10% and 90% points. Its count includes its share of the bonds, so a formally empty shell has one too.", "Energies are from the Fermi level, and states are counted down to −12 eV, or −17 for Y 4d, Ga 4s and Ga 4p. A shell may have gaps between its marks, so its centre is a mean and needn't be a level. Weight in a distant band can pull a mark far out, and the centre too.", "Densities of states are of both spins, and are converged to about 5%, except beside narrow peaks and in dips. Those at the Fermi level are averaged over about 0.1 eV, so beside a steep edge they take in its tail.", "The rest of the states lies in shells that aren't named, such as most elements' outer s, or in no orbital, as between the atoms. Most metals' empty p shells aren't projected on, so their neighbours' counts and shares take in part of that weight.", "The d shell of Y is wide enough to take in part of the neighbours' states, so its weight in the filled states and at the Fermi level can be too high."], "values": {"filled_shells": {"Y 4d": {"electrons_per_atom": 2.1, "centre_eV": -2.25, "lower_mark_eV": -5.9, "upper_mark_eV": -0.3}, "Ni 3d": {"electrons_per_atom": 8.9, "centre_eV": -1.93, "lower_mark_eV": -2.7, "upper_mark_eV": -1.0}, "Ga 4s": {"electrons_per_atom": 1.1, "centre_eV": -6.3, "lower_mark_eV": -8.6, "upper_mark_eV": -2.7}, "Ga 4p": {"electrons_per_atom": 2.2, "centre_eV": -2.43, "lower_mark_eV": -6.5, "upper_mark_eV": -0.4}}, "states_at_the_fermi_level_per_eV_per_atom": 0.6, "mean_states_per_eV_per_atom_in_ranges_from_the_fermi_level": {"−1.5 to 0 eV": 0.75, "−0.3 to 0 eV": 0.56, "0 to 0.3 eV": 0.61, "0 to 1.5 eV": 0.54}, "shares_at_the_fermi_level_percent": {"Y 4d": 43, "Ga 4p": 34, "Ni 3d": 11, "Ga 4s": 3, "the rest": 9}, "states_at_the_fermi_level_per_eV_per_atom_of_its_element": {"Y 4d": 0.72, "Ni 3d": 0.38, "Ga 4s": 0.036, "Ga 4p": 0.45}}, "structure": {"cell": {"a": 6.897, "b": 3.623, "c": 8.912, "beta": 93.99}, "sites": [["Y", "2m", 0.2541, 0, 0.5598], ["Y", "2m", 0.3252, 0, 0.1335], ["Ni", "2n", 0.4344, 0.5, 0.3653], ["Ga", "1b", 0, 0.5, 0], ["Ga", "2n", 0.0629, 0.5, 0.3047], ["Ga", "2n", 0.3124, 0.5, 0.8388]], "relaxed_in": "r²SCAN", "starting_structure": "a guess, made by putting other elements into a known structure and scaling its cell"}, "ground_state": {"method": "r²SCAN", "program": "our DFT code", "energy_above_hull_meV_per_atom": 167, "magnetic_order": "none"}, "notes_on_the_results": {"notes": ["Within 1.5 eV of the Fermi level the density of states, per eV and atom and averaged over about 0.1 eV, is highest (1.19) at the lower end of that range. Within 1.5 eV of the Fermi level it is lowest (0.49) at +1.00 eV."]}, "run_times": {"this_property": ["Our DFT code, r²SCAN single point with density of states (11 atoms, 200 k-points, 1,440-point k-mesh for the density of states): 46 s on 16 vCPUs (AMD EPYC)."]}}